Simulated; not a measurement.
{"series": "Adsorption of aldehydes and ketones on 4H-SiC(0001), with one OH on each top Si atom", "what_changes": "the groups on the carbonyl", "about": "These values are gathered from the members' own records, and the series may have further members that aren't given here. A pair of members is compared in the methods that have both. The methods disagree on it if two put it in opposite orders, each by more than any stated margin, and it's otherwise too close to tell if one is within that margin. Signs are counted likewise. A percentage is null where the mean size is within the margin. Agreement between methods doesn't show that they're right.", "quantities": [{"quantity": "adsorption energy, in eV", "methods_and_checks": ["Plane-wave PAW DFT, with one adsorbate in a periodic slab's cell. A learned potential proposed the poses, r²SCAN+rVV10 relaxed the best, and the other functionals took its lowest structure, which they relaxed again on metals and left as it was elsewhere, so another form may be lower in them. Each value is for the lowest structure found in which the adsorbate stays whole, counted from the clean slab and the free adsorbate, and is negative for binding. A member that reacted in every start, or in effect in its lowest structure, is missing. Reactions weren't searched for and no barrier was calculated, so a member with no remark on a lower product may be only metastable too. Members can also differ in their cell, as each one's coverage shows, and unlike surfaces in their slab's thickness and in how fully they're ended."], "members": [{"member": "MeCHO", "note": "1.0 per nm²; hydrogen-bonded; its class is unchecked against measurements", "r²SCAN+rVV10": -0.38, "rev-vdW-DF2": -0.32, "RPBE-D3": -0.26, "HSE06-D3": -0.35, "ωB97M-V": -0.37}, {"member": "acetone", "note": "1.0 per nm²; hydrogen-bonded; its class is unchecked against measurements", "r²SCAN+rVV10": -0.45, "rev-vdW-DF2": -0.37, "RPBE-D3": -0.32, "HSE06-D3": -0.4, "ωB97M-V": -0.46}, {"member": "butanal", "note": "1.0 per nm²; hydrogen-bonded; its class is unchecked against measurements", "r²SCAN+rVV10": -0.5, "rev-vdW-DF2": -0.42, "RPBE-D3": -0.4, "HSE06-D3": -0.46, "ωB97M-V": -0.52}, {"member": "benzaldehyde", "note": "1.0 per nm²; hydrogen-bonded; its class is unchecked against measurements", "r²SCAN+rVV10": -0.62, "rev-vdW-DF2": -0.52, "RPBE-D3": -0.54, "HSE06-D3": -0.6, "ωB97M-V": -0.67}], "agreement": {"margin": 0.05, "all methods": {"on_each_member's_sign": {"agree": 4, "disagree": 0}, "on_each_pair's_order": {"agree": 4, "disagree": 0, "too_close_to_tell": 2}}, "rev-vdW-DF2 against r²SCAN+rVV10": {"on_each_member's_sign": {"agree": 4, "disagree": 0}, "on_each_pair's_order": {"agree": 4, "disagree": 0, "too_close_to_tell": 2}, "mean_difference": 0.08, "mean_absolute_difference_as_percent_of_the_mean_size": 16.4, "mean_absolute_difference_in_changes_between_members_as_percent_of_their_mean_size": 15.6}, "RPBE-D3 against r²SCAN+rVV10": {"on_each_member's_sign": {"agree": 4, "disagree": 0}, "on_each_pair's_order": {"agree": 5, "disagree": 0, "too_close_to_tell": 1}, "mean_difference": 0.107, "mean_absolute_difference_as_percent_of_the_mean_size": 22.1, "mean_absolute_difference_in_changes_between_members_as_percent_of_their_mean_size": 22.1}, "HSE06-D3 against r²SCAN+rVV10": {"on_each_member's_sign": {"agree": 4, "disagree": 0}, "on_each_pair's_order": {"agree": 4, "disagree": 0, "too_close_to_tell": 2}, "mean_difference": 0.035, "mean_absolute_difference_as_percent_of_the_mean_size": 7.2, "mean_absolute_difference_in_changes_between_members_as_percent_of_their_mean_size": 13.0}, "ωB97M-V against r²SCAN+rVV10": {"on_each_member's_sign": {"agree": 4, "disagree": 0}, "on_each_pair's_order": {"agree": 5, "disagree": 0, "too_close_to_tell": 1}, "mean_difference": -0.0175, "mean_absolute_difference_as_percent_of_the_mean_size": 4.6, "mean_absolute_difference_in_changes_between_members_as_percent_of_their_mean_size": 24.7}}}]}